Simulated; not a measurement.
{"material": "Fm-3m LiF(100) on F-43m ZnS(110)", "family": "junctions of semiconductors and insulators", "design": {"substrate": "ZnS", "film": "LiF", "fit": 1}, "method": "One abrupt interface between two stoichiometric slabs in vacuum, at 0 K, with the film strained to the substrate. Indices are on the axes of each space group's standard setting. Each crystal was relaxed beforehand in r²SCAN+rVV10 in VASP. The learned potential PET-MAD ranked its faces and endings, and with D3 chose the arrangement, and but for magnetic metals and some other magnets set the film's thinning and inner displacements and each slab's far face, which DFT holds as they are. r²SCAN+rVV10 in our DFT code (PAW, 480 eV, dipole correction) relaxed up to 6 Å on each side of the interface, and the same atoms of each slab alone, for up to three pairs of endings. The values are those of the pair with the highest work of separation less the cost of its two cuts, which is the potential's less what the bare slabs gain in DFT. Band edges are those of the unstrained bulk crystals in HSE06, plus any spin–orbit shift from r²SCAN in VASP, lined up by the atoms' potentials in each slab's middle, and followed to the interface along any field there.", "check_against_measurements": {"summary": "The valence offsets were compared with published measurements on 103 pairs, whatever face was measured, and the conduction offsets on 40, many of them derived from measured gaps. They were 0.91 and 0.93 eV off (root mean square). Half of the valence offsets were within 0.38 eV, but 19 missed by over 1 eV, and the worst by 3.9 eV. Sorted afterwards, those with a face that is said to be made neutral by a partly filled plane, or with a warning of a field, did no better than predicting no change, and those with a gap of over 6 eV were about 1.2 eV off. The work and the dipole are unchecked. About a fifth of the library was added after this comparison: most of its magnets, ordered alloys and semimetals, every crystal of over 24 atoms, and those with Pr, Nd or a noble gas.", "properties": {"valence offset": {"bar": "missed, with a mean error in a change of 0.92 eV, against a bar of 0.35 and 1.76 for predicting no change", "least_change_taken_as_resolved": "0.95 eV"}, "conduction offset": {"bar": "missed, with a mean error in a change of 0.70 eV, against a bar of 0.35 and 1.42 for predicting no change", "least_change_taken_as_resolved": "0.95 eV"}}}, "known_limit": "Our DFT code often warns that a k-mesh, which is shifted off Γ, lacks the crystal's symmetry. For 107 bulk crystals with that warning, the HSE06 gaps were within 0.1 eV of VASP's. Its effect on the slabs is untested.", "warnings": ["Nothing tests how far the two crystals would react in time, or whether this interface could be grown. Other faces, endings or oxygen contents can give very different values."], "substrate": {"formula": "ZnS", "space_group": "F-43m", "lattice_lengths_A": [5.37, 5.37, 5.37], "face": "(110)", "cells_in_the_ending": 1, "outer_planes_before_relaxing": "ZnS, ZnS at 1.9 Å", "on_the_relaxed_bare_face": "each element's outermost atom lies at a depth of 0.0 Å for S and 0.6 Å for Zn", "hse06_gap_eV": 3.4, "r2scan_rvv10_gap_without_spin_orbit_coupling_eV": 2.7, "spin_orbit_coupling_included": true, "bare_ionisation_energy_eV": 6.79, "bare_electron_affinity_eV": 3.39}, "film": {"formula": "LiF", "space_group": "Fm-3m", "lattice_lengths_A": [3.966, 3.966, 3.966], "face": "(100)", "cells_in_the_ending": 1, "outer_planes_before_relaxing": "LiF, LiF at 2.0 Å", "on_the_relaxed_bare_face": "each element's outermost atom lies at a depth of 0.0 Å for F and 0.1 Å for Li", "note": "The lattice lengths are the unstrained crystal's, and the bare levels the strained film's.", "hse06_gap_eV": 11.85, "r2scan_rvv10_gap_without_spin_orbit_coupling_eV": 10.43, "spin_orbit_coupling_included": false, "bare_ionisation_energy_eV": 9.31, "bare_electron_affinity_eV": -2.54}, "fit": "8 cells of LiF(100) on 3 of ZnS(110), with [011] along [001], in 61.2 Å² and 204 atoms; the film is strained by +1.6% and −4.3% in the plane and +1.0% along its normal", "values": {"valence_offset_eV": -3.8, "conduction_offset_eV": 4.65, "work_of_separation_J_per_m2": 0.2, "shortest_distance_across_A": 2.4, "interface_dipole_eV": -1.29, "alignment": "straddling (type I), with the lower conduction edge in ZnS and the higher valence edge in ZnS"}, "standard_errors": {}, "definitions": {"valence_offset_eV": "The film's valence edge less the substrate's.", "conduction_offset_eV": "The film's conduction edge less the substrate's.", "work_of_separation_J_per_m2": "The energy to part the interface into two relaxed slabs, with the film still strained.", "shortest_distance_across_A": "The shortest distance between an atom of the substrate and one of the film.", "interface_dipole_eV": "How far joining raises the film's levels against the substrate's, from where a common vacuum level puts them."}, "search": ["the learned potential PET-MAD, with D3's dispersion, relaxed 32 placings, and has a work of separation of 0.38 J/m² for this one", "ZnS ends, before relaxing and in one cell of its face, in ZnS, ZnS at 1.9 Å", "LiF ends, before relaxing and in one cell of its face, in LiF, LiF at 2.0 Å"], "other_endings": [], "bonding": "shortest distance across 2.40 Å (F–Zn, the film's atom first); contacts within 1.17 times their covalent radii and 0.7 Å of both atoms' shortest: Li–S 1.6 per nm² at 2.55 Å", "structure": {"cell_A": [[0.0, 5.37, 0.0], [-11.392, 0.0, 0.0], [0.0, 0.0, 50.4]], "symbols": "Zn S Zn S Zn S Zn S Zn S Zn S Zn S Zn S Zn S Zn S Zn S Zn S Zn S Zn S Zn S Zn S Zn S Zn S Zn S Zn S Zn S Zn S Zn S Zn S Zn S Zn S Zn S Zn S Zn S Zn S Li F Li F Li F Li F Li F Li F Li F Li F Li F Li F Li F Li F Li F Li F Li F Li F Li F Li F Li F Li F Li F Li F Li F Li F Li F Li F Li F Li F Li F Li F Li F Li F Li F Li F Li F Li F Li F Li F Li F Li F Li F Li F Li F Li F Li F Li F Li F Li F Li F Li F Li F Li F Li F Li F Li F Li F Li F Li F Li F Li F Li F Li F Li F Li F Li F Li F Li F Li F Li F Li F Li F Li F", "substrate_atoms": 60, "positions_from_the_learned_potential_A": [[-5.7, 3.07, 7.8], [-3.8, 4.12, 7.23], [-7.59, 5.37, 9.18], [-5.7, 1.34, 9.28], [-5.7, 2.7, 11.18], [-7.59, 4.05, 11.13], [-3.8, 5.37, 13.05], [-5.7, 1.34, 13.05], [-5.7, 2.69, 14.95], [-3.8, 4.03, 14.95], [-7.6, 0.0, 16.85], [-5.7, 1.34, 16.85], [-5.7, 2.69, 18.75], [-7.6, 4.03, 18.75], [-7.6, 5.37, 20.67], [-5.7, 1.34, 20.62], [-5.69, 2.7, 22.51], [-7.58, 4.04, 22.57], [-7.52, 0.18, 24.35], [-5.69, 1.5, 24.42], [-1.9, 3.07, 7.8], [-0.0, 4.12, 7.23], [-3.8, 5.37, 9.18], [-1.9, 1.34, 9.28], [-1.9, 2.7, 11.18], [-3.8, 4.05, 11.13], [-0.0, 5.37, 13.05], [-1.9, 1.34, 13.05], [-1.9, 2.69, 14.95], [-0.0, 4.03, 14.95], [-3.8, 0.0, 16.85], [-1.9, 1.34, 16.85], [-1.9, 2.69, 18.75], [-3.8, 4.03, 18.75], [-3.79, 0.0, 20.67], [-1.9, 1.35, 20.64], [-1.95, 2.66, 22.59], [-3.8, 4.05, 22.58], [-3.86, 0.18, 24.35], [-1.91, 1.35, 24.46], [-9.5, 3.07, 7.8], [-7.6, 4.12, 7.23], [-11.39, 5.37, 9.18], [-9.49, 1.34, 9.28], [-9.49, 2.7, 11.18], [-11.39, 4.05, 11.13], [-7.6, 5.37, 13.05], [-9.49, 1.34, 13.05], [-9.49, 2.69, 14.95], [-7.6, 4.03, 14.95], [0.0, 0.0, 16.85], [-9.49, 1.34, 16.85], [-9.49, 2.69, 18.75], [0.0, 4.03, 18.75], [-11.39, 5.37, 20.64], [-9.49, 1.35, 20.64], [-9.43, 2.66, 22.59], [-11.39, 3.96, 22.5], [-11.39, 0.32, 23.96], [-9.47, 1.35, 24.46], [-11.37, 3.69, 43.08], [-9.95, 5.03, 43.17], [-9.95, 5.03, 41.13], [-11.37, 3.69, 41.13], [-11.37, 3.69, 39.12], [-9.95, 5.03, 39.12], [-9.95, 5.03, 37.12], [-11.37, 3.69, 37.12], [-11.37, 3.69, 35.11], [-9.95, 5.03, 35.11], [-9.95, 5.03, 33.11], [-11.37, 3.69, 33.11], [-11.38, 3.69, 31.13], [-9.93, 5.03, 31.11], [-9.94, 5.03, 29.11], [-11.37, 3.7, 29.18], [-11.37, 3.69, 27.25], [-9.98, 5.02, 27.11], [-8.53, 3.69, 43.08], [-7.1, 5.03, 43.17], [-7.1, 5.03, 41.13], [-8.52, 3.69, 41.13], [-8.53, 3.69, 39.12], [-7.1, 5.03, 39.12], [-7.1, 5.03, 37.12], [-8.53, 3.69, 37.12], [-8.53, 3.69, 35.11], [-7.1, 5.03, 35.11], [-7.1, 5.03, 33.11], [-8.53, 3.69, 33.11], [-8.52, 3.68, 31.12], [-7.07, 5.03, 31.1], [-7.09, 5.02, 29.2], [-8.48, 3.71, 29.07], [-8.61, 3.65, 27.08], [-7.23, 4.93, 26.36], [-5.68, 3.69, 43.08], [-4.25, 5.03, 43.17], [-4.25, 5.03, 41.13], [-5.68, 3.69, 41.13], [-5.68, 3.69, 39.12], [-4.25, 5.03, 39.12], [-4.25, 5.03, 37.12], [-5.68, 3.69, 37.12], [-5.68, 3.69, 35.11], [-4.25, 5.03, 35.11], [-4.25, 5.03, 33.11], [-5.68, 3.69, 33.11], [-5.68, 3.67, 31.14], [-4.28, 5.03, 31.1], [-4.26, 5.02, 29.2], [-5.68, 3.73, 28.91], [-5.69, 3.57, 26.85], [-4.14, 4.94, 26.37], [-2.83, 3.69, 43.08], [-1.4, 5.03, 43.17], [-1.4, 5.03, 41.13], [-2.83, 3.69, 41.13], [-2.83, 3.69, 39.12], [-1.41, 5.03, 39.12], [-1.41, 5.03, 37.12], [-2.83, 3.69, 37.12], [-2.83, 3.69, 35.11], [-1.41, 5.03, 35.11], [-1.41, 5.03, 33.11], [-2.83, 3.69, 33.11], [-2.84, 3.68, 31.12], [-1.43, 5.03, 31.11], [-1.42, 5.03, 29.12], [-2.88, 3.71, 29.07], [-2.75, 3.65, 27.08], [-1.37, 5.03, 27.11], [-11.37, 1.0, 43.08], [-9.95, 2.35, 43.17], [-9.95, 2.35, 41.13], [-11.37, 1.0, 41.13], [-11.37, 1.0, 39.12], [-9.95, 2.35, 39.12], [-9.95, 2.35, 37.12], [-11.37, 1.0, 37.12], [-11.37, 1.0, 35.11], [-9.95, 2.35, 35.11], [-9.95, 2.35, 33.11], [-11.37, 1.0, 33.11], [-11.38, 1.0, 31.13], [-9.93, 2.35, 31.11], [-9.95, 2.35, 29.15], [-11.37, 1.0, 29.16], [-11.37, 1.03, 27.21], [-10.0, 2.37, 27.24], [-8.53, 1.0, 43.08], [-7.1, 2.35, 43.17], [-7.1, 2.35, 41.13], [-8.52, 1.0, 41.13], [-8.53, 1.0, 39.12], [-7.1, 2.35, 39.12], [-7.1, 2.35, 37.12], [-8.53, 1.0, 37.12], [-8.53, 1.0, 35.11], [-7.1, 2.35, 35.11], [-7.1, 2.35, 33.11], [-8.53, 1.0, 33.11], [-8.53, 1.01, 31.11], [-7.08, 2.34, 31.06], [-7.1, 2.34, 29.0], [-8.49, 0.97, 29.07], [-8.66, 1.05, 27.04], [-7.16, 2.31, 27.07], [-5.68, 1.0, 43.08], [-4.25, 2.35, 43.17], [-4.25, 2.35, 41.13], [-5.68, 1.0, 41.13], [-5.68, 1.0, 39.12], [-4.25, 2.35, 39.12], [-4.25, 2.35, 37.12], [-5.68, 1.0, 37.12], [-5.68, 1.0, 35.11], [-4.25, 2.35, 35.11], [-4.25, 2.35, 33.11], [-5.68, 1.0, 33.11], [-5.68, 1.01, 31.14], [-4.28, 2.34, 31.06], [-4.26, 2.34, 29.01], [-5.67, 0.95, 28.93], [-5.66, 1.07, 26.91], [-4.2, 2.32, 27.07], [-2.83, 1.0, 43.08], [-1.4, 2.35, 43.17], [-1.4, 2.35, 41.13], [-2.83, 1.0, 41.13], [-2.83, 1.0, 39.12], [-1.41, 2.35, 39.12], [-1.41, 2.35, 37.12], [-2.83, 1.0, 37.12], [-2.83, 1.0, 35.11], [-1.41, 2.35, 35.11], [-1.41, 2.35, 33.11], [-2.83, 1.0, 33.11], [-2.83, 1.01, 31.12], [-1.43, 2.35, 31.11], [-1.41, 2.35, 29.15], [-2.87, 0.97, 29.06], [-2.69, 1.06, 27.04], [-1.35, 2.37, 27.24]], "relaxed_positions_A": [[-5.7, 3.07, 7.8], [-3.8, 4.12, 7.23], [-7.59, 5.37, 9.18], [-5.7, 1.34, 9.28], [-5.7, 2.7, 11.18], [-7.59, 4.05, 11.13], [-3.8, 5.37, 13.05], [-5.7, 1.34, 13.05], [-5.7, 2.69, 14.95], [-3.8, 4.03, 14.95], [-7.6, 0.0, 16.85], [-5.7, 1.34, 16.85], [-5.7, 2.69, 18.75], [-7.6, 4.03, 18.75], [-7.6, 5.37, 20.65], [-5.69, 1.34, 20.64], [-5.69, 2.69, 22.53], [-7.58, 4.04, 22.58], [-7.54, 0.22, 24.28], [-5.69, 1.49, 24.46], [-1.9, 3.07, 7.8], [-0.0, 4.12, 7.23], [-3.8, 5.37, 9.18], [-1.9, 1.34, 9.28], [-1.9, 2.7, 11.18], [-3.8, 4.05, 11.13], [0.0, 5.37, 13.05], [-1.9, 1.34, 13.05], [-1.9, 2.69, 14.95], [0.0, 4.03, 14.95], [-3.8, 0.0, 16.85], [-1.9, 1.34, 16.85], [-1.9, 2.69, 18.75], [-3.8, 4.03, 18.75], [-3.79, -0.0, 20.65], [-1.9, 1.35, 20.65], [-1.94, 2.66, 22.59], [-3.8, 4.04, 22.58], [-3.85, 0.22, 24.28], [-1.9, 1.38, 24.5], [-9.5, 3.07, 7.8], [-7.6, 4.12, 7.23], [-11.39, 5.37, 9.18], [-9.49, 1.34, 9.28], [-9.49, 2.7, 11.18], [-11.39, 4.05, 11.13], [-7.6, 5.37, 13.05], [-9.49, 1.34, 13.05], [-9.49, 2.69, 14.95], [-7.6, 4.03, 14.95], [0.0, 0.0, 16.85], [-9.49, 1.34, 16.85], [-9.49, 2.69, 18.75], [0.0, 4.03, 18.75], [-11.39, 5.37, 20.63], [-9.49, 1.35, 20.65], [-9.45, 2.66, 22.59], [-11.39, 3.97, 22.51], [-11.39, 0.31, 23.98], [-9.48, 1.37, 24.5], [-11.37, 3.7, 43.13], [-9.95, 5.04, 43.22], [-9.95, 5.04, 41.18], [-11.37, 3.7, 41.18], [-11.38, 3.7, 39.17], [-9.95, 5.04, 39.17], [-9.95, 5.04, 37.17], [-11.38, 3.7, 37.17], [-11.38, 3.7, 35.16], [-9.95, 5.04, 35.16], [-9.95, 5.04, 33.16], [-11.38, 3.7, 33.16], [-11.38, 3.71, 31.17], [-9.93, 5.05, 31.17], [-9.94, 5.05, 29.16], [-11.38, 3.72, 29.23], [-11.38, 3.71, 27.28], [-9.98, 5.05, 27.18], [-8.53, 3.7, 43.13], [-7.1, 5.04, 43.22], [-7.1, 5.04, 41.18], [-8.53, 3.7, 41.18], [-8.53, 3.7, 39.17], [-7.1, 5.04, 39.17], [-7.1, 5.04, 37.17], [-8.53, 3.7, 37.17], [-8.53, 3.7, 35.16], [-7.1, 5.04, 35.16], [-7.1, 5.04, 33.16], [-8.53, 3.7, 33.16], [-8.52, 3.7, 31.15], [-7.08, 5.04, 31.15], [-7.1, 5.04, 29.2], [-8.49, 3.73, 29.15], [-8.58, 3.69, 27.13], [-7.2, 5.0, 26.59], [-5.68, 3.7, 43.13], [-4.25, 5.04, 43.22], [-4.25, 5.04, 41.18], [-5.68, 3.7, 41.18], [-5.68, 3.7, 39.17], [-4.26, 5.04, 39.17], [-4.26, 5.04, 37.17], [-5.68, 3.7, 37.17], [-5.68, 3.7, 35.16], [-4.26, 5.04, 35.16], [-4.26, 5.04, 33.16], [-5.68, 3.7, 33.16], [-5.68, 3.69, 31.16], [-4.28, 5.04, 31.15], [-4.26, 5.04, 29.19], [-5.68, 3.74, 29.04], [-5.69, 3.64, 26.94], [-4.17, 5.01, 26.59], [-2.83, 3.7, 43.13], [-1.4, 5.04, 43.22], [-1.4, 5.04, 41.18], [-2.83, 3.7, 41.18], [-2.83, 3.7, 39.17], [-1.41, 5.04, 39.17], [-1.41, 5.04, 37.17], [-2.83, 3.7, 37.17], [-2.83, 3.7, 35.16], [-1.41, 5.04, 35.16], [-1.41, 5.04, 33.16], [-2.83, 3.7, 33.16], [-2.84, 3.7, 31.15], [-1.43, 5.05, 31.17], [-1.42, 5.05, 29.16], [-2.87, 3.73, 29.15], [-2.78, 3.69, 27.13], [-1.38, 5.05, 27.18], [-11.37, 1.01, 43.13], [-9.95, 2.36, 43.22], [-9.95, 2.36, 41.18], [-11.37, 1.02, 41.18], [-11.38, 1.02, 39.17], [-9.95, 2.36, 39.17], [-9.95, 2.36, 37.17], [-11.38, 1.02, 37.17], [-11.38, 1.02, 35.16], [-9.95, 2.36, 35.16], [-9.95, 2.36, 33.16], [-11.38, 1.02, 33.16], [-11.38, 1.01, 31.16], [-9.94, 2.36, 31.17], [-9.95, 2.37, 29.19], [-11.38, 1.02, 29.22], [-11.38, 1.05, 27.25], [-9.99, 2.39, 27.3], [-8.53, 1.01, 43.13], [-7.1, 2.36, 43.22], [-7.1, 2.36, 41.18], [-8.53, 1.02, 41.18], [-8.53, 1.02, 39.17], [-7.1, 2.36, 39.17], [-7.1, 2.36, 37.17], [-8.53, 1.02, 37.17], [-8.53, 1.02, 35.16], [-7.1, 2.36, 35.16], [-7.1, 2.36, 33.16], [-8.53, 1.02, 33.16], [-8.52, 1.02, 31.15], [-7.09, 2.36, 31.13], [-7.1, 2.36, 29.07], [-8.5, 1.0, 29.14], [-8.62, 1.06, 27.1], [-7.15, 2.35, 27.16], [-5.68, 1.01, 43.13], [-4.25, 2.36, 43.22], [-4.25, 2.36, 41.18], [-5.68, 1.02, 41.18], [-5.68, 1.02, 39.17], [-4.26, 2.36, 39.17], [-4.26, 2.36, 37.17], [-5.68, 1.02, 37.17], [-5.68, 1.02, 35.16], [-4.26, 2.36, 35.16], [-4.26, 2.36, 33.16], [-5.68, 1.02, 33.16], [-5.68, 1.02, 31.16], [-4.27, 2.36, 31.13], [-4.26, 2.36, 29.07], [-5.68, 0.98, 29.04], [-5.67, 1.07, 26.98], [-4.21, 2.35, 27.15], [-2.83, 1.01, 43.13], [-1.4, 2.36, 43.22], [-1.4, 2.36, 41.18], [-2.83, 1.02, 41.18], [-2.83, 1.02, 39.17], [-1.41, 2.36, 39.17], [-1.41, 2.36, 37.17], [-2.83, 1.02, 37.17], [-2.83, 1.02, 35.16], [-1.41, 2.36, 35.16], [-1.41, 2.36, 33.16], [-2.83, 1.02, 33.16], [-2.84, 1.02, 31.15], [-1.42, 2.36, 31.17], [-1.42, 2.37, 29.18], [-2.86, 1.0, 29.14], [-2.74, 1.06, 27.09], [-1.37, 2.39, 27.3]], "largest_force_eV_per_A": 0.063}, "run_times": ["structure search with the learned potential PET-MAD and D3 (204 atoms): 245 s on 16 vCPUs (Intel Xeon).", "r²SCAN+rVV10 potentials and edges of a bulk crystal in our DFT code, 2 runs (2 atoms): 4 s each on 16 vCPUs (AMD EPYC).", "HSE06 band edges of a bulk crystal in our DFT code, 2 runs (2 atoms): 4 to 9 s each on 16 vCPUs (AMD EPYC, Intel Xeon).", "r²SCAN+rVV10 relaxation of a slab in our DFT code, 3 runs (60 to 204 atoms): 38 to 919 s each on 16 vCPUs (AMD EPYC).", "r²SCAN+rVV10 single point of a slab in our DFT code, 3 runs (60 to 204 atoms): 27 to 226 s each on 16 vCPUs (AMD EPYC)."]}